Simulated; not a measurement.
{"formula": "Co3Be2Si", "space_group": "P-3m1", "property": "orbital make-up of the electronic states", "method": {"name": "r²SCAN, with Löwdin's projections of the states", "program": "our DFT code", "known_error": "In our tests on 61 crystals, our DFT code and VASP agreed within 0.05 eV on a centre and 1 point on a share nine times in ten, but another choice of orbitals often changes a share by 10 to 60% of itself, and typically moves a centre by 0.1 eV, or by 0.3 for an early metal's d and 0.7 for a metal's p."}, "notes": ["Our DFT code projects the states on free atoms' orbitals, made orthogonal by Löwdin's method, and our own script averages over energy, so counts and shares are approximate.", "A shell's centre is the mean energy of the middle 80% of its filled states, over all its element's atoms, and its marks are the means around their 10% and 90% points. Its count includes its share of the bonds, so a formally empty shell has one too.", "Energies are from the Fermi level, and states are counted down to −12 eV, or −17 for Si 3p. A shell may have gaps between its marks, so its centre is a mean and needn't be a level. Weight in a distant band can pull a mark far out, and the centre too.", "Densities of states are of both spins, and are converged to about 5%, except beside narrow peaks and in dips. Those at the Fermi level are averaged over about 0.1 eV, so beside a steep edge they take in its tail.", "The rest of the states lies in shells that aren't named, such as most elements' outer s, or in no orbital, as between the atoms. Most metals' empty p shells aren't projected on, so their neighbours' counts and shares take in part of that weight."], "structure": {"cell": {"a": 3.714, "c": 4.557}, "sites": [["Co", "1a", 0, 0, 0], ["Co", "2d", "1/3", "2/3", 0.3316], ["Be", "2d", "1/3", "2/3", 0.8433], ["Si", "1b", 0, 0, 0.5]], "relaxed_in": "r²SCAN", "starting_structure": "a guess, made by putting other elements into another crystal's structure, and relaxing or resizing it with learned potentials"}, "values": {"filled_shells": {"Co 3d": {"electrons_per_atom": 8.0, "centre_eV": -2.0, "lower_mark_eV": -4.4, "upper_mark_eV": -0.7}, "Si 3p": {"electrons_per_atom": 2.7, "centre_eV": -5.13, "lower_mark_eV": -7.7, "upper_mark_eV": -2.2}}, "states_at_the_fermi_level_per_eV_per_atom": 0.24, "mean_states_per_eV_per_atom_in_ranges_from_the_fermi_level": {"−1.5 to 0 eV": 1.22, "−0.3 to 0 eV": 0.27, "0 to 0.3 eV": 0.21, "0 to 1.5 eV": 0.39}, "shares_at_the_fermi_level_percent": {"Co 3d": 77, "Si 3p": 5, "the rest": 18}, "states_at_the_fermi_level_per_eV_per_atom_of_its_element": {"Co 3d": 0.37, "Si 3p": 0.073}}, "ground_state": {"method": "r²SCAN", "program": "our DFT code", "energy_above_hull_meV_per_atom": 0, "magnetic_order": "none"}, "notes_on_the_results": {"notes": ["Within 1.5 eV of the Fermi level the density of states, per eV and atom and averaged over about 0.1 eV, is highest (2.19) at −1.35 eV. It stays above half of that from −2.08 to −0.63 eV, which reaches beyond those 1.5 eV. Within 1.5 eV of the Fermi level it is lowest (0.18) at +0.35 eV."]}, "run_times": {"this_property": ["Our DFT code, r²SCAN single point with density of states (6 atoms, 968 k-points, 6,000-point k-mesh for the density of states): 33 s on 4 vCPUs (Intel Xeon)."]}}